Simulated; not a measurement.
{"material": "Cc Ga₂Se₃(010) on F-43m ZnSe(110)", "family": "junctions of semiconductors and insulators", "design": {"substrate": "ZnSe", "film": "Ga2Se3", "fit": 1}, "method": "One abrupt interface between two stoichiometric slabs in vacuum, at 0 K, with the film strained to the substrate. Indices are on the axes of each space group's standard setting. Each crystal was relaxed beforehand in r²SCAN+rVV10 in VASP. The learned potential PET-MAD ranked its faces and endings, and with D3 chose the arrangement, and but for magnetic metals and some other magnets set the film's thinning and inner displacements and each slab's far face, which DFT holds as they are. r²SCAN+rVV10 in our DFT code (PAW, 480 eV, dipole correction) relaxed up to 6 Å on each side of the interface, and the same atoms of each slab alone, for up to three pairs of endings. The values are those of the pair with the highest work of separation less the cost of its two cuts, which is the potential's less what the bare slabs gain in DFT. Band edges are those of the unstrained bulk crystals in HSE06, plus any spin–orbit shift from r²SCAN in VASP, lined up by the atoms' potentials in each slab's middle, and followed to the interface along any field there.", "check_against_measurements": {"summary": "The valence offsets were compared with published measurements on 103 pairs, whatever face was measured, and the conduction offsets on 40, many of them derived from measured gaps. They were 0.91 and 0.93 eV off (root mean square). Half of the valence offsets were within 0.38 eV, but 19 missed by over 1 eV, and the worst by 3.9 eV. Sorted afterwards, those with a face that is said to be made neutral by a partly filled plane, or with a warning of a field, did no better than predicting no change, and those with a gap of over 6 eV were about 1.2 eV off. The work and the dipole are unchecked. About a fifth of the library was added after this comparison: most of its magnets, ordered alloys and semimetals, every crystal of over 24 atoms, and those with Pr, Nd or a noble gas.", "properties": {"valence offset": {"bar": "missed, with a mean error in a change of 0.92 eV, against a bar of 0.35 and 1.76 for predicting no change", "least_change_taken_as_resolved": "0.95 eV"}, "conduction offset": {"bar": "missed, with a mean error in a change of 0.70 eV, against a bar of 0.35 and 1.42 for predicting no change", "least_change_taken_as_resolved": "0.95 eV"}}}, "known_limit": "Our DFT code often warns that a k-mesh, which is shifted off Γ, lacks the crystal's symmetry. For 107 bulk crystals with that warning, the HSE06 gaps were within 0.1 eV of VASP's. Its effect on the slabs is untested.", "warnings": ["Nothing tests how far the two crystals would react in time, or whether this interface could be grown. Other faces, endings or oxygen contents can give very different values."], "substrate": {"formula": "ZnSe", "space_group": "F-43m", "lattice_lengths_A": [5.645, 5.645, 5.645], "face": "(110)", "cells_in_the_ending": 1, "outer_planes_before_relaxing": "ZnSe, ZnSe at 2.0 Å", "on_the_relaxed_bare_face": "each element's outermost atom lies at a depth of 0.0 Å for Se and 0.6 Å for Zn", "hse06_gap_eV": 2.34, "r2scan_rvv10_gap_without_spin_orbit_coupling_eV": 1.87, "spin_orbit_coupling_included": true, "bare_ionisation_energy_eV": 6.18, "bare_electron_affinity_eV": 3.84}, "film": {"formula": "Ga2Se3", "space_group": "Cc", "lattice_lengths_A": [6.68, 11.665, 6.658], "face": "(010)", "cells_in_the_ending": 1, "outer_planes_before_relaxing": "GaSe₂, Ga₂Se₂ at 2.0 Å", "on_the_relaxed_bare_face": "each element's outermost atom lies at a depth of 0.0 Å for Se and 0.6 Å for Ga", "note": "The lattice lengths are the unstrained crystal's, and the bare levels the strained film's.", "hse06_gap_eV": 2.06, "r2scan_rvv10_gap_without_spin_orbit_coupling_eV": 1.6, "spin_orbit_coupling_included": true, "bare_ionisation_energy_eV": 5.87, "bare_electron_affinity_eV": 3.81}, "fit": "1 cell of Ga₂Se₃(010) on 2 of ZnSe(110), with [100] along [1-1-2], in 45.1 Å² and 80 atoms; the film is strained by +4.2% and +2.7% in the plane and −1.7% along its normal", "values": {"valence_offset_eV": -0.08, "conduction_offset_eV": -0.36, "work_of_separation_J_per_m2": 1.0, "shortest_distance_across_A": 2.42, "interface_dipole_eV": -0.39, "alignment": "between types I and II, as the two valence edges are nearly level"}, "standard_errors": {}, "definitions": {"valence_offset_eV": "The film's valence edge less the substrate's.", "conduction_offset_eV": "The film's conduction edge less the substrate's.", "work_of_separation_J_per_m2": "The energy to part the interface into two relaxed slabs, with the film still strained.", "shortest_distance_across_A": "The shortest distance between an atom of the substrate and one of the film.", "interface_dipole_eV": "How far joining raises the film's levels against the substrate's, from where a common vacuum level puts them."}, "search": ["the learned potential PET-MAD, with D3's dispersion, relaxed 32 placings, and has a work of separation of 1.00 J/m² for this one", "ZnSe ends, before relaxing and in one cell of its face, in ZnSe, ZnSe at 2.0 Å", "Ga₂Se₃ ends, before relaxing and in one cell of its face, in GaSe₂, Ga₂Se₂ at 2.0 Å"], "other_endings": [], "bonding": "shortest distance across 2.42 Å (Ga–Se, the film's atom first); contacts within 1.17 times their covalent radii and 0.7 Å of both atoms' shortest: Ga–Se 2.2 per nm² at 2.42 Å, Se–Zn 4.4 per nm² at 2.49–2.52 Å", "structure": {"cell_A": [[3.991, 5.645, 0.0], [-3.991, 5.645, 0.0], [0.0, 0.0, 56.0]], "symbols": "Zn Se Zn Se Zn Se Zn Se Zn Se Zn Se Zn Se Zn Se Zn Se Zn Se Zn Se Zn Se Zn Se Zn Se Zn Se Zn Se Zn Se Zn Se Zn Se Zn Se Se Se Ga Se Ga Ga Se Ga Se Se Se Se Ga Se Ga Ga Se Ga Se Se Se Se Ga Se Ga Ga Se Ga Se Se Se Se Ga Se Ga Ga Se Ga Se Se", "substrate_atoms": 40, "positions_from_the_learned_potential_A": [[1.99, 3.24, 8.04], [-0.0, 10.0, 7.41], [0.0, 11.28, 9.47], [-2.0, 7.05, 9.58], [2.0, 2.83, 11.57], [0.0, 4.25, 11.53], [0.0, 0.0, 13.54], [-2.0, 7.06, 13.54], [2.0, 2.82, 15.54], [0.0, 4.23, 15.54], [0.0, 0.0, 17.54], [-2.0, 7.06, 17.54], [2.0, 2.82, 19.53], [0.0, 4.23, 19.53], [-3.98, 5.65, 21.52], [-1.99, 7.06, 21.51], [-1.99, 8.39, 23.57], [0.02, 4.23, 23.52], [-3.84, 5.69, 25.46], [-2.0, 7.17, 25.62], [-2.0, 3.24, 8.04], [-0.0, 4.36, 7.41], [0.0, 5.63, 9.47], [2.0, 7.05, 9.58], [-1.99, 2.83, 11.57], [0.0, 9.9, 11.53], [0.0, 5.64, 13.54], [2.0, 7.06, 13.54], [2.0, 8.47, 15.54], [-0.0, 9.88, 15.54], [0.0, 5.64, 17.54], [2.0, 7.06, 17.54], [2.0, 8.47, 19.53], [-0.0, 9.88, 19.53], [-0.01, 5.65, 21.53], [1.99, 7.06, 21.53], [-2.0, 2.87, 23.49], [-0.02, 9.88, 23.5], [-0.15, 5.69, 25.48], [2.0, 7.03, 25.48], [1.91, 7.04, 48.59], [-1.99, 6.92, 48.43], [-0.09, 0.39, 47.96], [-0.06, 4.21, 46.66], [1.92, 2.75, 46.57], [1.94, 8.3, 46.57], [-0.06, 9.8, 46.45], [0.11, 5.7, 44.69], [2.04, 7.03, 44.58], [-2.06, 6.96, 44.57], [-0.06, 4.15, 42.77], [0.08, 9.82, 42.75], [-1.89, 8.53, 42.69], [1.95, 7.05, 40.91], [-0.05, 11.2, 40.85], [-0.05, 5.56, 40.76], [-2.04, 7.05, 40.71], [-1.89, 2.89, 38.93], [0.08, 4.18, 38.87], [-0.06, 9.78, 38.84], [1.93, 6.97, 37.04], [-1.92, 7.0, 37.01], [-3.89, 5.71, 36.95], [-0.05, 4.23, 35.17], [-2.05, 8.38, 35.12], [1.94, 8.38, 35.03], [-0.05, 9.87, 34.97], [0.11, 5.71, 33.2], [2.08, 7.0, 33.13], [-2.06, 6.96, 33.11], [-0.05, 4.14, 31.28], [0.08, 9.83, 31.31], [-1.87, 8.53, 31.22], [2.0, 7.04, 29.41], [-0.01, 11.14, 29.36], [-0.02, 5.61, 29.32], [-2.02, 7.04, 29.25], [-2.02, 2.86, 27.42], [0.06, 4.13, 27.43], [-0.09, 9.77, 27.38]], "relaxed_positions_A": [[1.99, 3.24, 8.04], [-0.0, 10.0, 7.41], [0.0, 11.28, 9.47], [-2.0, 7.05, 9.58], [2.0, 2.83, 11.57], [0.0, 4.25, 11.53], [0.0, 0.0, 13.54], [-2.0, 7.06, 13.54], [2.0, 2.82, 15.54], [0.0, 4.23, 15.54], [0.0, 0.0, 17.54], [-2.0, 7.06, 17.54], [2.0, 2.82, 19.53], [0.0, 4.23, 19.53], [-3.98, 5.65, 21.52], [-1.99, 7.06, 21.52], [-1.99, 8.39, 23.57], [0.02, 4.23, 23.52], [-3.84, 5.69, 25.46], [-2.0, 7.18, 25.64], [-2.0, 3.24, 8.04], [-0.0, 4.36, 7.41], [0.0, 5.63, 9.47], [2.0, 7.05, 9.58], [-1.99, 2.83, 11.57], [0.0, 9.9, 11.53], [0.0, 5.64, 13.54], [2.0, 7.06, 13.54], [2.0, 8.47, 15.54], [0.0, 9.88, 15.54], [0.0, 5.64, 17.54], [2.0, 7.06, 17.54], [2.0, 8.47, 19.53], [0.0, 9.88, 19.53], [-0.01, 5.64, 21.53], [2.0, 7.06, 21.53], [-2.0, 2.87, 23.49], [-0.02, 9.88, 23.51], [-0.15, 5.69, 25.47], [2.0, 7.03, 25.49], [1.92, 7.03, 48.59], [-1.98, 6.92, 48.43], [-0.08, 0.38, 47.96], [-0.05, 4.2, 46.66], [1.93, 2.74, 46.57], [1.95, 8.29, 46.57], [-0.05, 9.8, 46.45], [0.12, 5.69, 44.69], [2.05, 7.02, 44.58], [-2.05, 6.95, 44.57], [-0.05, 4.14, 42.77], [0.09, 9.81, 42.75], [-1.88, 8.53, 42.69], [1.96, 7.05, 40.91], [-0.04, 11.19, 40.85], [-0.04, 5.55, 40.76], [-2.03, 7.04, 40.71], [-1.88, 2.88, 38.93], [0.09, 4.17, 38.87], [-0.05, 9.78, 38.84], [1.94, 6.96, 37.04], [-1.91, 6.99, 37.01], [-3.88, 5.7, 36.95], [-0.04, 4.22, 35.17], [-2.04, 8.37, 35.11], [1.95, 8.38, 35.03], [-0.04, 9.87, 34.97], [0.12, 5.71, 33.19], [2.09, 6.99, 33.13], [-2.05, 6.96, 33.11], [-0.04, 4.15, 31.28], [0.08, 9.83, 31.31], [-1.86, 8.53, 31.22], [1.99, 7.04, 29.42], [-0.02, 11.14, 29.36], [-0.02, 5.61, 29.32], [-2.03, 7.04, 29.25], [-2.02, 2.85, 27.42], [0.06, 4.12, 27.44], [-0.08, 9.77, 27.38]], "largest_force_eV_per_A": 0.013}, "run_times": ["structure search with the learned potential PET-MAD and D3 (80 atoms): 110 s on 16 vCPUs (Intel Xeon).", "r²SCAN+rVV10 potentials and edges of a bulk crystal in our DFT code, 2 runs (2 to 10 atoms): 5 to 39 s each on 16 vCPUs (AMD EPYC, Intel Xeon).", "HSE06 band edges of a bulk crystal in our DFT code, 2 runs (2 to 10 atoms): 6 to 19 s each on 16 vCPUs (AMD EPYC).", "r²SCAN+rVV10 relaxation of a slab in our DFT code, 3 runs (40 to 80 atoms): 29 to 557 s each on 16 vCPUs (AMD EPYC, Intel Xeon).", "r²SCAN+rVV10 single point of a slab in our DFT code, 3 runs (40 to 80 atoms): 35 to 157 s each on 16 vCPUs (AMD EPYC, Intel Xeon)."]}